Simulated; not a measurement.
{"reaction": "Nb(CH3O)5 + Al(CH3)3 → Nb(CH3O)4(CH3) + Al(CH3O)(CH3)2", "what": "Exchange of ligands in the gas: CH3O on Nb changes places with CH3 on the Al of Al(CH3)3.", "about": "One reaction of two uncharged molecules in the gas. The first is a precursor for atomic layer or chemical vapour deposition, a fragment of one or the product of its earlier exchanges, and the other a co-reactant, etchant, by-product or radical that it may meet. Such reactions run where doses overlap, and are only analogues of those on a surface. The reaction was listed by rule, so the same pair may react faster in another way, and its molecules may never have been made. Each is taken as a monomer, though some, such as BH3 and many of Al's, dimerise. Formulas show which atoms are joined, and no multiple bonds.", "method": {"program": "PySCF 2.15.1, in Gaussian basis sets with density fitting. Elements beyond Kr have scalar-relativistic core potentials, and lighter ones no relativity.", "search": "The learned potential OrbMol-v2 searched each molecule's shapes, conformers and spins. It sought the path from random guesses with the bonds half made, and by drawing the free molecules together, and followed each saddle down on both sides. Isomers of one complex are taken to interconvert freely.", "structures": "The lowest few forms of each molecule and the lowest path's saddles were relaxed in ωB97X-D3(BJ), in def2-TZVP with def2-SVP on C and H. So were that path's intermediates, and the reactants' complex and the deepest one where the potential binds them by over 34 kJ/mol, in one whole spin. That functional also gave the harmonic vibrations (by finite differences), the dipoles, the Mayer bond orders and the Hirshfeld charges, whose free atoms are spherical, spin-restricted Hartree–Fock ones.", "energies": "Single points on those structures in def2-TZVPD, with no counterpoise correction. ωB97M-V is the main method, and each molecule has the spin that is lowest in it. Open shells are unrestricted, and so is a singlet saddle, pair's complex or molecule with a partly filled d shell, where ωB97X-D3(BJ) finds that lower. Those states were tested for stability only in that functional, from which the others start. The d⁰ molecules of Cr, Ru and Os were tested too, unless a doubt says otherwise, but are taken as open shells only where all four functionals prefer that by 8 kJ/mol or more, since exact exchange favours it. Other singlet molecules are restricted and untested. r²SCAN has no exact exchange, and usually puts barriers too low. Spin–orbit coupling is left out, but for the levels of free O, OH and halogen atoms, which are from separate first-order PBE0 runs in our DFT code.", "thermal_terms": "Ideal gases at 1 bar, of rigid rotors with unscaled harmonic vibrations, each in one conformer. The entropy of modes under about 100 cm⁻¹ is damped by Grimme's formula. All the methods share these terms.", "rates": "Transition-state theory from the free reactants over each saddle, with Eckart's tunnelling. That is in series with their meeting, as hard spheres 5 Å across, and with the products' parting, by detailed balance with such a meeting (or for a single product, with its falling apart at kT/h). They're forward rates, in the limit of high pressure, with any complex in a steady state. An error of 10 kJ/mol changes one eightfold at 300 °C. The shared entropies' error can be tenfold too, and isn't in the spread."}, "known_errors": ["Against measurements on small molecules, ωB97M-V missed three of our five marks. Its reaction enthalpies are off by 7 kJ/mol on average (8%) in 27 cases with no transition metal, which passed, and by 20 (24%) in 14 with one, which missed. Its 16 rates of abstraction are off threefold on average, which passed. Its 12 other rates are off twentyfold, and their changes between like cases by 106%, which missed. The worst are its only two of transition metals: Ti(NMe2)4 with NH3 is ten million times too slow, for no known reason, and Fe(CO)4 with H2, which changes spin, 20,000 times too fast. Its 20 activation energies are off by 7 kJ/mol (42%), which missed. In that order CCSD(T), which lacks that Ti case, is off by 6%, 16%, elevenfold, eightfold and 21%. Four more cases have no calculated rate. Nearly all the rates are of silanes and germanes, and none is of Mo, W, Ru, Rh or Ir, nor of an exchange between centres, a silylation, an addition to an oxo or a transfer of O.", "In 47 random cases with a rate, most of them small, a separate search from other random starts gave one over ten times higher in 1 (2%), by 300,000 times, and over ten times lower in 2.", "DFT refines only the potential's lowest saddle for a stage, unless that fails. "], "molecules": {"Nb(CH3O)5": {"spin": "singlet", "reacting_bonds": ["Nb–O 1.90 Å, order 0.96"], "charges_e": ["Nb +1.00"], "dipole_D": 1.19, "symmetry_number": 1}, "Al(CH3)3": {"spin": "singlet", "reacting_bonds": ["Al–C 1.96 Å, order 1.05"], "dipole_D": 0.01, "symmetry_number": 6}, "Nb(CH3O)4(CH3)": {"spin": "singlet", "reacting_bonds": ["Nb–C 2.18 Å, order 1.06"], "charges_e": ["Nb +0.94"], "dipole_D": 1.62, "symmetry_number": 1}, "Al(CH3O)(CH3)2": {"spin": "singlet", "reacting_bonds": ["Al–O 1.70 Å, order 1.14"], "charges_e": ["Al +0.62"], "dipole_D": 1.07, "symmetry_number": 1}}, "reaction_enthalpy_at_298_K_kJ_mol": {"ωB97M-V": -7.7, "PW6B95-D3(BJ)": -7.9, "PBE0-D3(BJ)": -5.9, "r²SCAN-D4": -3.0, "range": "4.9 kJ/mol, of values near zero", "signs": "agree"}, "of_which_zero_point_kJ_mol": 2.7, "reaction_entropy_at_298_K_J_mol_K": 17.2, "ωB97M-V_reaction_free_energy_at_1_bar_kJ_mol": {"100 °C": -14.2, "200 °C": -15.9, "300 °C": -17.7, "400 °C": -19.4}, "paths": [{"whole_spin": "singlet", "tries": 100, "path": "The lowest found. A lower one may exist.", "stages": [{"no_barrier": "On the potential the free reactants can fall together into an intermediate with both the old and the new bonds with no barrier. ωB97X-D3(BJ) single points at 22 places on that approach, from +5 to -147 kJ/mol over those molecules in their lowest spins, show none over 4 kJ/mol, though one between two of them wouldn't show, and that functional and basis tend to bind more than ωB97M-V does."}, {"no_barrier": "On the potential the free products can fall together into an intermediate with both the old and the new bonds with no barrier. ωB97X-D3(BJ) single points at 24 places on that approach, from +5 to -144 kJ/mol over those molecules in their lowest spins, show none over 4 kJ/mol, though one between two of them wouldn't show, and that functional and basis tend to bind more than ωB97M-V does."}], "lowest_complexes_found": [{"what": "the products' complex", "enthalpy_over_the_free_reactants_at_298_K_kJ_mol": {"ωB97M-V": -188.7, "PW6B95-D3(BJ)": -182.1, "PBE0-D3(BJ)": -175.4, "r²SCAN-D4": -177.9, "range": "13.3 kJ/mol, 7% of their mean size", "signs": "agree"}, "entropy_at_298_K_J_mol_K": -207.6, "parting": ["Nb–O 2.19 Å, order 0.33", "Al–C 4.61 Å, order 0.00"], "forming": ["Nb–C 2.18 Å, order 1.12", "Al–O 1.82 Å, order 0.63"], "other_bonds_between_the_two": ["O–Al 1.83 Å, order 0.63"], "charge_on_the_first_reactants_atoms_e": 0.19}, {"what": "an intermediate with both the old and the new bonds", "enthalpy_over_the_free_reactants_at_298_K_kJ_mol": {"ωB97M-V": -121.4, "PW6B95-D3(BJ)": -122.8, "PBE0-D3(BJ)": -117.0, "r²SCAN-D4": -121.8, "range": "5.8 kJ/mol, 5% of their mean size", "signs": "agree"}, "entropy_at_298_K_J_mol_K": -212.3, "parting": ["Nb–O 2.13 Å, order 0.43", "Al–C 2.08 Å, order 0.64"], "forming": ["Nb–C 2.52 Å, order 0.53", "Al–O 1.83 Å, order 0.60"], "charge_on_the_first_reactants_atoms_e": 0.17}]}], "rates": {"no_saddle": "The methods enter only by the reaction's free energy, so their agreement says nothing of the rate's error.", "°C": [100, 200, 300, 400], "log10_rate_constant_cm3_per_molecule_and_s": {"ωB97M-V": [-9.5, -9.5, -9.4, -9.4], "PW6B95-D3(BJ)": [-9.5, -9.5, -9.4, -9.4], "PBE0-D3(BJ)": [-9.5, -9.5, -9.5, -9.4], "r²SCAN-D4": [-9.6, -9.5, -9.5, -9.4], "range": [0.1, 0.0, 0.1, 0.0]}, "ωB97M-V_log10_chance_per_collision": [0.0, 0.0, 0.0, 0.0], "ωB97M-V_limited_at_300_°C_by": "the reactants' meeting, so this is only a ceiling, and the need to line up can make the real rate far lower"}, "doubts": ["Some of these results are doubtful; see the notes after them."], "notes_on_the_results": {"doubts": ["At 100 °C and 1 bar a complex's free energy in ωB97M-V is 97 kJ/mol under both the free reactants' and the products'. So once collisions have cooled it the pair can be held there, and the products may come far more slowly than this rate, which counts only free reactants."]}, "run_times": ["search over shapes, conformers and spins, with the learned potential OrbMol-v2, 2 runs (25 to 26 atoms): 88 to 207 s each on 16 vCPUs (AMD EPYC, Intel Xeon).", "ωB97X-D3(BJ) relaxations and vibrations, and single points in four functionals, in PySCF, 2 runs (25 to 26 atoms): 2,175 to 2,503 s each on 16 vCPUs (AMD EPYC).", "search over shapes, conformers and spins, with the learned potential OrbMol-v2, 2 runs (13 to 14 atoms): 26 to 43 s each on 4 vCPUs (AMD EPYC).", "ωB97X-D3(BJ) relaxations and vibrations, and single points in four functionals, in PySCF (13 atoms): 320 s on 4 vCPUs (AMD EPYC).", "ωB97X-D3(BJ) relaxations and vibrations, and single points in four functionals, in PySCF (14 atoms): 233 s on 8 vCPUs (AMD EPYC).", "search for a reaction's path, with the learned potential OrbMol-v2 (39 atoms): 1,883 s on 16 vCPUs (AMD EPYC).", "ωB97X-D3(BJ) single points along a path, in PySCF, 2 runs (39 atoms): 1,109 to 1,237 s each on 32 vCPUs (AMD EPYC, Intel Xeon).", "ωB97X-D3(BJ) relaxation of a complex, its vibrations, and single points in four functionals, in PySCF, 3 runs (39 atoms): 5,940 to 7,108 s each on 32 vCPUs (AMD EPYC, Intel Xeon)."]}